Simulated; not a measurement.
{"formula": "NaCu2AcF8", "space_group": "I422", "property": "magnetic ground state among collinear orders", "method": {"name": "r²SCAN", "program": "dft", "known_error": "On insulators without a U in our tests, it told rightly whether a magnet has a net moment or is an antiferromagnet in 124 of 135, missed measured ordered moments by 0.4 μB on average, and gave an order to 9 of 22 that really have none."}, "notes": ["The moments are spins alone, and a site's is that within a sphere whose radius is about 0.4 of its atom's shortest bond.", "The values with spin–orbit coupling rest on a further run, with no atom moved and the spins started along c. All the others leave it out."], "caution": "Some of these results are doubtful; see the notes after them.", "values": {"magnetic_order": "antiferromagnetic", "kind_of_order_is_decided_in_this_method": true, "net_moment_μB_per_formula_unit": 0.0, "site_moments_μB": {"Cu": [0.76, -0.76], "F": [0.06, -0.06]}, "with_spin_orbit": {"sizes_of_spin_moments_μB": {"Cu": 0.76}}, "without_it_on_the_same_k_points": {"sizes_of_spin_moments_μB": {"Cu": 0.76}}, "list_of_orders": [{"order": "the ground state's order (spins opposed in none of the Cu–Cu pairs at 3.95 Å and all at 5.34 Å)", "energy_meV_per_magnetic_atom": -0.8}, {"order": "spins opposed in all of the Cu–Cu pairs at 3.95 Å and none at 5.34 Å", "energy_meV_per_magnetic_atom": -0.6}, {"order": "spins opposed in half of the Cu–Cu pairs at 3.95 Å and all at 5.34 Å", "energy_meV_per_magnetic_atom": -0.5}, {"order": "spins opposed in half of the Cu–Cu pairs at 3.95 Å and none at 5.34 Å", "energy_meV_per_magnetic_atom": -0.4}, {"order": "parallel spins", "energy_meV_per_magnetic_atom": 0}]}, "structure": {"cell": {"a": 5.593, "c": 10.676}, "sites": [["Na", "2a", 0, 0, 0], ["Cu", "4d", 0, 0.5, 0.25], ["Ac", "2b", 0, 0, 0.5], ["F", "16k", 0.1675, 0.325, 0.8733]], "relaxed_in": "r²SCAN", "starting_structure": "a guess, made by putting other elements into another crystal's structure, and relaxing or resizing it with learned potentials"}, "ground_state": {"method": "r²SCAN", "program": "dft", "energy_above_hull_meV_per_atom": 32}, "notes_on_the_results": {"notes": ["By their coarse meshes of k-points, the list's energies can be several meV off.", "The lowest orders that were compared lie within 1 meV per magnetic atom of each other, so in this method the crystal would order only below about 10 K, if at all, unless other pairs of spins couple more strongly.", "Spins are parallel out to 3.95 Å, and opposed in all of the Cu–Cu pairs at 5.34 Å and in none at 5.59 Å. The spins form alternating (001) layers, 5.3 Å apart.", "This is the lowest state found from eight collinear starts. The list's distances and energies, per Cu, are from rougher runs with fewer k-points, on the structure relaxed from parallel spins. With the full k-points, and relaxed only where that promised a gain, this state lies 0.8 meV per Cu below parallel spins. Relaxing this order promised next to no gain, so its structure is the one to which the parallel start relaxed. The list leaves out further states, from −0.4 up.", "Without a U, the gap in r²SCAN of a compound with moments on an open d shell can be several times too narrow."]}}